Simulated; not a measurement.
{"material": "R-3c CaCO₃(10-11) on Pnma Li₃PO₄(100)", "family": "junctions of semiconductors and insulators", "design": {"substrate": "Li3PO4", "film": "CaCO3", "fit": 1}, "method": "One abrupt interface between two stoichiometric slabs in vacuum, at 0 K, with the film strained to the substrate. Indices are on the axes of each space group's standard setting. Each crystal was relaxed beforehand in r²SCAN+rVV10 in VASP. The learned potential PET-MAD ranked its faces and endings, and with D3 chose the arrangement, and but for magnetic metals and some other magnets set the film's thinning and inner displacements and each slab's far face, which DFT holds as they are. r²SCAN+rVV10 in our DFT code (PAW, 480 eV, dipole correction) relaxed up to 6 Å on each side of the interface, and the same atoms of each slab alone, for up to three pairs of endings. The values are those of the pair with the highest work of separation less the cost of its two cuts, which is the potential's less what the bare slabs gain in DFT. Band edges are those of the unstrained bulk crystals in HSE06, plus any spin–orbit shift from r²SCAN in VASP, lined up by the atoms' potentials in each slab's middle, and followed to the interface along any field there.", "check_against_measurements": {"summary": "The valence offsets were compared with published measurements on 103 pairs, whatever face was measured, and the conduction offsets on 40, many of them derived from measured gaps. They were 0.91 and 0.93 eV off (root mean square). Half of the valence offsets were within 0.38 eV, but 19 missed by over 1 eV, and the worst by 3.9 eV. Sorted afterwards, those with a face that is said to be made neutral by a partly filled plane, or with a warning of a field, did no better than predicting no change, and those with a gap of over 6 eV were about 1.2 eV off. The work and the dipole are unchecked. About a fifth of the library was added after this comparison: most of its magnets, ordered alloys and semimetals, every crystal of over 24 atoms, and those with Pr, Nd or a noble gas.", "properties": {"valence offset": {"bar": "missed, with a mean error in a change of 0.92 eV, against a bar of 0.35 and 1.76 for predicting no change", "least_change_taken_as_resolved": "0.95 eV"}, "conduction offset": {"bar": "missed, with a mean error in a change of 0.70 eV, against a bar of 0.35 and 1.42 for predicting no change", "least_change_taken_as_resolved": "0.95 eV"}}}, "known_limit": "Our DFT code often warns that a k-mesh, which is shifted off Γ, lacks the crystal's symmetry. For 107 bulk crystals with that warning, the HSE06 gaps were within 0.1 eV of VASP's. Its effect on the slabs is untested.", "warnings": ["Only those faces of Li₃PO₄ that have small cells were tried, so it may have one of lower energy.", "Nothing tests how far the two crystals would react in time, or whether this interface could be grown. Other faces, endings or oxygen contents can give very different values."], "caution": "Some of these results are doubtful; see the notes after them.", "substrate": {"formula": "Li3PO4", "space_group": "Pnma", "lattice_lengths_A": [10.405, 6.064, 4.876], "face": "(100)", "cells_in_the_ending": 1, "outer_planes_before_relaxing": "Li₂O₂, LiPO at 0.8 Å, O at 1.2 Å, LiO at 2.4 Å", "on_the_relaxed_bare_face": "each element's outermost atom lies at a depth of 0.0 Å for O, 0.1 Å for Li and 0.7 Å for P", "hse06_gap_eV": 7.96, "r2scan_rvv10_gap_without_spin_orbit_coupling_eV": 6.7, "spin_orbit_coupling_included": false, "bare_ionisation_energy_eV": 7.4, "bare_electron_affinity_eV": -0.57}, "film": {"formula": "CaCO3", "space_group": "R-3c", "lattice_lengths_A": [5.006, 5.006, 16.782], "face": "(10-11)", "cells_in_the_ending": 2, "outer_planes_before_relaxing": "CaO₂, C₂O₂ at 1.1 Å, Ca₂O₄ at 2.1 Å", "on_the_relaxed_bare_face": "each element's outermost atom lies at a depth of 0.0 Å for O, 0.3 Å for Ca and 0.8 Å for C", "note": "The lattice lengths are the unstrained crystal's, and the bare levels the strained film's.", "hse06_gap_eV": 7.13, "r2scan_rvv10_gap_without_spin_orbit_coupling_eV": 5.76, "spin_orbit_coupling_included": false, "bare_ionisation_energy_eV": 7.34, "bare_electron_affinity_eV": 0.2}, "fit": "2 cells of CaCO₃(10-11) on 2 of Li₃PO₄(100), with [1-210] along [001], in 59.1 Å² and 218 atoms; the film is strained by +5.0% and −2.6% in the plane and −0.2% along its normal", "values": {"valence_offset_eV": 0.13, "conduction_offset_eV": -0.7, "work_of_separation_J_per_m2": 0.63, "shortest_distance_across_A": 1.96, "interface_dipole_eV": 0.07, "alignment": "between types I and II, as the two valence edges are nearly level"}, "standard_errors": {}, "definitions": {"valence_offset_eV": "The film's valence edge less the substrate's.", "conduction_offset_eV": "The film's conduction edge less the substrate's.", "work_of_separation_J_per_m2": "The energy to part the interface into two relaxed slabs, with the film still strained.", "shortest_distance_across_A": "The shortest distance between an atom of the substrate and one of the film.", "interface_dipole_eV": "How far joining raises the film's levels against the substrate's, from where a common vacuum level puts them."}, "search": ["the learned potential PET-MAD, with D3's dispersion, relaxed 32 placings, and has a work of separation of 0.68 J/m² for this one", "Li₃PO₄ ends, before relaxing and in one cell of its face, in Li₂O₂, LiPO at 0.8 Å, O at 1.2 Å, LiO at 2.4 Å", "CaCO₃(10-11) is made neutral by a partly filled outer plane, and ends, before relaxing and in 2 cells of its face, in CaO₂, C₂O₂ at 1.1 Å, Ca₂O₄ at 2.1 Å"], "other_endings": [], "bonding": "shortest distance across 1.96 Å (O–Li, the film's atom first); contacts within 1.17 times their covalent radii and 0.7 Å of both atoms' shortest: O–Li 3.4 per nm² at 1.96–2.18 Å, Ca–O 5.1 per nm² at 2.34–2.64 Å, Ca–P 1.7 per nm² at 2.83 Å", "structure": {"cell_A": [[4.876, 0.0, 0.0], [0.0, 12.127, 0.0], [0.0, 0.0, 51.84]], "symbols": "Li Li O O O P Li O O Li P O O O Li Li Li Li O O O P Li O O Li P O O O Li Li Li Li O O O P Li O O Li P O O O Li Li Li Li O O O P Li O O Li P O O O Li Li Li Li O O O P Li O O Li P O O O Li Li Li Li O O O P Li O O Li P O O O Li Li Li Li O O O P Li O O Li P O O O Li Li Li Li O O O P Li O O Li P O O O Li Li O O Ca C O C O O O Ca Ca O O C O C O O O Ca Ca O O C O C O O O Ca Ca O O C O C O O O Ca Ca O O C O C O O O Ca Ca O O C O C O O O Ca Ca O O C O C O O O Ca Ca O O C O C O O O Ca Ca O O C O C O Ca O O", "substrate_atoms": 128, "positions_from_the_learned_potential_A": [[4.0, 0.06, 6.69], [4.0, 2.98, 6.69], [1.0, 0.24, 6.61], [1.0, 2.79, 6.61], [3.06, 1.52, 7.31], [1.5, 1.52, 7.31], [1.05, 4.55, 7.4], [3.85, 4.55, 7.69], [1.02, 1.51, 8.79], [3.88, 1.52, 9.06], [3.36, 4.55, 9.16], [1.82, 4.55, 9.17], [3.87, 5.81, 9.88], [3.88, 3.29, 9.88], [0.96, 6.06, 9.94], [0.96, 3.03, 9.94], [3.39, 0.01, 11.71], [3.39, 3.02, 11.71], [1.43, 0.26, 11.78], [1.43, 2.78, 11.78], [4.26, 1.52, 12.5], [0.93, 1.52, 12.51], [1.45, 4.55, 12.63], [3.44, 4.55, 12.89], [1.43, 1.52, 13.96], [3.43, 1.52, 14.22], [3.95, 4.55, 14.34], [0.62, 4.55, 14.35], [3.44, 5.81, 15.07], [3.44, 3.29, 15.07], [1.48, 6.06, 15.14], [1.48, 3.04, 15.14], [3.92, 0.01, 16.91], [3.92, 3.02, 16.91], [1.0, 0.26, 16.98], [1.0, 2.78, 16.98], [3.05, 1.52, 17.7], [1.51, 1.52, 17.71], [0.99, 4.55, 17.83], [3.87, 4.55, 18.09], [1.01, 1.52, 19.17], [3.89, 1.52, 19.42], [3.36, 4.55, 19.54], [1.82, 4.55, 19.56], [3.87, 5.81, 20.28], [3.87, 3.29, 20.28], [0.95, 6.06, 20.34], [0.95, 3.04, 20.34], [3.39, 12.04, 22.22], [3.37, 2.89, 22.05], [1.41, 0.15, 22.24], [1.43, 2.65, 22.16], [4.24, 1.45, 22.94], [0.91, 1.43, 22.95], [1.46, 4.49, 22.78], [3.47, 4.59, 22.88], [1.4, 1.45, 24.41], [3.42, 1.56, 24.77], [3.91, 4.59, 24.34], [0.57, 4.45, 24.46], [3.52, 5.92, 25.04], [3.21, 3.5, 25.13], [1.56, 5.92, 25.13], [1.38, 3.0, 25.54], [4.0, 6.12, 6.69], [4.0, 9.04, 6.69], [1.0, 6.31, 6.61], [1.0, 8.85, 6.61], [3.06, 7.58, 7.31], [1.5, 7.58, 7.31], [1.05, 10.61, 7.4], [3.85, 10.61, 7.69], [1.02, 7.58, 8.79], [3.88, 7.58, 9.06], [3.36, 10.61, 9.16], [1.82, 10.61, 9.17], [3.87, 11.87, 9.88], [3.88, 9.35, 9.88], [0.96, 12.12, 9.94], [0.96, 9.1, 9.94], [3.39, 6.07, 11.71], [3.39, 9.09, 11.71], [1.43, 6.32, 11.78], [1.43, 8.84, 11.78], [4.26, 7.58, 12.5], [0.93, 7.58, 12.51], [1.45, 10.61, 12.63], [3.44, 10.61, 12.89], [1.43, 7.58, 13.96], [3.43, 7.58, 14.22], [3.95, 10.61, 14.34], [0.62, 10.61, 14.35], [3.44, 11.87, 15.07], [3.44, 9.35, 15.07], [1.48, 12.12, 15.14], [1.48, 9.1, 15.14], [3.92, 6.07, 16.91], [3.92, 9.09, 16.91], [1.0, 6.32, 16.98], [1.0, 8.84, 16.98], [3.05, 7.58, 17.7], [1.51, 7.58, 17.71], [0.99, 10.61, 17.83], [3.87, 10.61, 18.09], [1.01, 7.58, 19.17], [3.89, 7.58, 19.42], [3.36, 10.61, 19.54], [1.82, 10.61, 19.56], [3.87, 11.87, 20.28], [3.87, 9.35, 20.28], [0.95, 12.12, 20.34], [0.95, 9.1, 20.34], [3.36, 6.22, 22.02], [3.39, 9.17, 22.14], [1.44, 6.4, 22.17], [1.45, 8.92, 22.18], [4.26, 7.67, 22.85], [0.92, 7.66, 22.89], [1.44, 10.6, 23.22], [3.44, 10.49, 23.53], [1.4, 7.67, 24.37], [3.47, 7.74, 24.59], [3.95, 10.61, 24.99], [0.62, 10.6, 24.99], [3.43, 11.89, 25.63], [3.46, 9.35, 25.81], [1.55, 0.03, 25.69], [1.51, 9.11, 25.62], [4.15, 6.73, 45.23], [2.25, 9.61, 44.91], [1.54, 7.44, 44.92], [3.81, 5.86, 44.36], [2.59, 5.44, 44.34], [1.44, 10.47, 44.37], [0.27, 10.64, 44.81], [0.52, 8.21, 43.03], [3.44, 2.66, 43.23], [1.41, 3.75, 43.2], [3.8, 9.86, 43.2], [4.65, 5.44, 43.47], [1.86, 11.09, 43.29], [1.36, 7.86, 42.15], [2.62, 7.83, 42.44], [3.97, 2.09, 42.24], [0.37, 1.94, 42.2], [2.09, 4.7, 41.23], [4.53, 10.83, 41.2], [3.88, 6.18, 41.23], [1.51, 0.13, 41.28], [0.95, 7.5, 40.99], [3.27, 1.67, 41.23], [1.45, 4.41, 40.15], [0.17, 4.39, 40.17], [3.89, 10.48, 40.14], [2.6, 10.41, 40.17], [3.25, 7.11, 39.15], [0.81, 1.04, 39.15], [3.89, 2.58, 39.11], [1.45, 8.65, 39.11], [2.1, 4.13, 39.07], [4.54, 10.19, 39.07], [3.89, 6.85, 38.06], [0.31, 6.85, 38.06], [1.45, 0.78, 38.06], [2.75, 0.78, 38.06], [4.53, 3.51, 37.06], [2.1, 9.57, 37.06], [1.45, 5.05, 37.02], [3.89, 11.11, 37.02], [3.25, 6.59, 36.98], [0.81, 0.52, 36.98], [3.89, 3.25, 35.97], [2.6, 3.25, 35.97], [1.45, 9.31, 35.97], [0.16, 9.31, 35.97], [0.81, 5.97, 34.96], [3.25, 12.03, 34.96], [1.45, 1.44, 34.92], [3.89, 7.51, 34.92], [4.54, 2.99, 34.88], [2.1, 9.05, 34.88], [1.45, 5.71, 33.87], [2.75, 5.71, 33.87], [3.89, 11.77, 33.87], [0.31, 11.77, 33.87], [2.1, 2.37, 32.87], [4.53, 8.43, 32.87], [3.89, 3.91, 32.83], [1.45, 9.97, 32.83], [0.81, 5.45, 32.78], [3.25, 11.51, 32.78], [1.49, 2.05, 31.78], [0.22, 2.19, 31.66], [3.88, 8.22, 31.77], [2.59, 8.22, 31.79], [3.37, 5.16, 30.99], [0.88, 10.81, 30.64], [3.99, 0.17, 30.68], [1.41, 6.5, 30.78], [2.15, 1.59, 30.79], [4.49, 7.99, 30.67], [3.83, 4.66, 29.92], [0.22, 4.76, 29.63], [1.57, 10.43, 29.61], [2.85, 10.58, 29.64], [4.36, 1.22, 28.68], [2.29, 6.96, 28.48], [1.3, 2.68, 28.96], [3.81, 8.9, 28.38], [3.06, 4.09, 29.09], [1.03, 9.87, 28.6], [3.93, 1.91, 27.68], [2.72, 1.87, 27.32], [1.35, 6.53, 27.73], [0.21, 7.11, 27.65], [3.92, 4.98, 27.15], [4.8, 2.71, 27.11], [1.52, 5.45, 27.03]], "relaxed_positions_A": [[4.0, 0.06, 6.69], [4.0, 2.98, 6.69], [1.0, 0.24, 6.61], [1.0, 2.79, 6.61], [3.06, 1.52, 7.31], [1.5, 1.52, 7.31], [1.05, 4.55, 7.4], [3.85, 4.55, 7.69], [1.02, 1.51, 8.79], [3.88, 1.52, 9.06], [3.36, 4.55, 9.16], [1.82, 4.55, 9.17], [3.87, 5.81, 9.88], [3.88, 3.29, 9.88], [0.96, 6.06, 9.94], [0.96, 3.03, 9.94], [3.39, 0.01, 11.71], [3.39, 3.02, 11.71], [1.43, 0.26, 11.78], [1.43, 2.78, 11.78], [4.26, 1.52, 12.5], [0.93, 1.52, 12.51], [1.45, 4.55, 12.63], [3.44, 4.55, 12.89], [1.43, 1.52, 13.96], [3.43, 1.52, 14.22], [3.95, 4.55, 14.34], [0.62, 4.55, 14.35], [3.44, 5.81, 15.07], [3.44, 3.29, 15.07], [1.48, 6.06, 15.14], [1.48, 3.04, 15.14], [3.92, 0.01, 16.91], [3.92, 3.02, 16.91], [1.0, 0.26, 16.98], [1.0, 2.78, 16.98], [3.05, 1.52, 17.7], [1.51, 1.52, 17.71], [0.99, 4.55, 17.83], [3.87, 4.55, 18.09], [1.01, 1.52, 19.17], [3.89, 1.52, 19.42], [3.36, 4.55, 19.54], [1.82, 4.55, 19.56], [3.87, 5.81, 20.28], [3.87, 3.29, 20.28], [0.95, 6.06, 20.34], [0.95, 3.04, 20.34], [3.4, 12.04, 22.22], [3.37, 2.89, 22.05], [1.41, 0.14, 22.25], [1.43, 2.65, 22.17], [4.24, 1.45, 22.95], [0.91, 1.43, 22.96], [1.45, 4.49, 22.79], [3.46, 4.59, 22.9], [1.4, 1.45, 24.42], [3.42, 1.56, 24.77], [3.91, 4.6, 24.35], [0.56, 4.45, 24.47], [3.53, 5.93, 25.07], [3.22, 3.5, 25.16], [1.55, 5.92, 25.15], [1.38, 3.01, 25.54], [4.0, 6.12, 6.69], [4.0, 9.04, 6.69], [1.0, 6.31, 6.61], [1.0, 8.85, 6.61], [3.06, 7.58, 7.31], [1.5, 7.58, 7.31], [1.05, 10.61, 7.4], [3.85, 10.61, 7.69], [1.02, 7.58, 8.79], [3.88, 7.58, 9.06], [3.36, 10.61, 9.16], [1.82, 10.61, 9.17], [3.87, 11.87, 9.88], [3.88, 9.35, 9.88], [0.96, 12.12, 9.94], [0.96, 9.1, 9.94], [3.39, 6.07, 11.71], [3.39, 9.09, 11.71], [1.43, 6.32, 11.78], [1.43, 8.84, 11.78], [4.26, 7.58, 12.5], [0.93, 7.58, 12.51], [1.45, 10.61, 12.63], [3.44, 10.61, 12.89], [1.43, 7.58, 13.96], [3.43, 7.58, 14.22], [3.95, 10.61, 14.34], [0.62, 10.61, 14.35], [3.44, 11.87, 15.07], [3.44, 9.35, 15.07], [1.48, 12.12, 15.14], [1.48, 9.1, 15.14], [3.92, 6.07, 16.91], [3.92, 9.09, 16.91], [1.0, 6.32, 16.98], [1.0, 8.84, 16.98], [3.05, 7.58, 17.7], [1.51, 7.58, 17.71], [0.99, 10.61, 17.83], [3.87, 10.61, 18.09], [1.01, 7.58, 19.17], [3.89, 7.58, 19.42], [3.36, 10.61, 19.54], [1.82, 10.61, 19.56], [3.87, 11.87, 20.28], [3.87, 9.35, 20.28], [0.95, 12.12, 20.34], [0.95, 9.1, 20.34], [3.36, 6.22, 22.02], [3.4, 9.18, 22.14], [1.43, 6.41, 22.18], [1.45, 8.93, 22.19], [4.26, 7.67, 22.86], [0.92, 7.67, 22.9], [1.44, 10.6, 23.23], [3.45, 10.5, 23.54], [1.4, 7.67, 24.38], [3.47, 7.74, 24.6], [3.95, 10.61, 25.01], [0.62, 10.61, 25.01], [3.43, 11.89, 25.64], [3.46, 9.35, 25.82], [1.55, 0.04, 25.72], [1.51, 9.11, 25.63], [4.15, 6.74, 45.23], [2.25, 9.61, 44.91], [1.54, 7.45, 44.92], [3.81, 5.86, 44.36], [2.59, 5.44, 44.34], [1.44, 10.47, 44.36], [0.27, 10.64, 44.8], [0.52, 8.22, 43.03], [3.44, 2.67, 43.23], [1.41, 3.75, 43.2], [3.8, 9.86, 43.2], [4.65, 5.45, 43.47], [1.86, 11.09, 43.29], [1.36, 7.86, 42.14], [2.62, 7.83, 42.44], [3.97, 2.09, 42.23], [0.38, 1.94, 42.2], [2.09, 4.71, 41.22], [4.53, 10.83, 41.2], [3.88, 6.18, 41.23], [1.51, 0.13, 41.28], [0.95, 7.51, 40.99], [3.27, 1.68, 41.23], [1.45, 4.41, 40.14], [0.17, 4.39, 40.17], [3.89, 10.48, 40.14], [2.6, 10.41, 40.16], [3.25, 7.11, 39.15], [0.81, 1.05, 39.15], [3.89, 2.59, 39.11], [1.45, 8.65, 39.11], [2.1, 4.13, 39.07], [4.54, 10.19, 39.07], [3.89, 6.85, 38.06], [0.31, 6.85, 38.06], [1.46, 0.79, 38.06], [2.75, 0.79, 38.06], [4.54, 3.51, 37.05], [2.1, 9.57, 37.05], [1.46, 5.05, 37.01], [3.89, 11.11, 37.01], [3.25, 6.59, 36.97], [0.81, 0.53, 36.97], [3.89, 3.25, 35.97], [2.6, 3.25, 35.97], [1.45, 9.31, 35.97], [0.16, 9.31, 35.97], [0.81, 5.97, 34.96], [3.25, 12.04, 34.96], [1.45, 1.45, 34.92], [3.89, 7.51, 34.92], [4.54, 2.99, 34.88], [2.1, 9.05, 34.88], [1.46, 5.71, 33.87], [2.75, 5.71, 33.87], [3.89, 11.78, 33.87], [0.31, 11.77, 33.87], [2.1, 2.37, 32.86], [4.54, 8.44, 32.86], [3.89, 3.91, 32.82], [1.46, 9.97, 32.82], [0.81, 5.45, 32.78], [3.25, 11.52, 32.78], [1.49, 2.04, 31.78], [0.21, 2.2, 31.66], [3.88, 8.22, 31.77], [2.59, 8.23, 31.8], [3.37, 5.18, 31.01], [0.87, 10.8, 30.65], [3.99, 0.17, 30.68], [1.41, 6.51, 30.78], [2.15, 1.57, 30.79], [4.49, 7.99, 30.66], [3.84, 4.67, 29.94], [0.22, 4.76, 29.65], [1.57, 10.41, 29.63], [2.85, 10.57, 29.67], [4.36, 1.19, 28.67], [2.3, 6.93, 28.5], [1.3, 2.68, 28.96], [3.8, 8.89, 28.4], [3.07, 4.07, 29.12], [1.04, 9.85, 28.61], [3.93, 1.9, 27.69], [2.71, 1.88, 27.33], [1.35, 6.51, 27.75], [0.21, 7.09, 27.68], [3.91, 4.96, 27.16], [4.8, 2.7, 27.13], [1.52, 5.43, 27.04]], "largest_force_eV_per_A": 0.032}, "notes_on_the_results": {"warnings": ["CaCO₃'s bare levels, and so the dipole, are those of its partly filled plane, and may be far from a real surface's. So may the line-up, where the crystals hardly bond.", "The joined cell has rearranged, moving an atom of O in CaCO₃ by 2.1 Å, and another search could end elsewhere.", "Alone, the slab of CaCO₃ has rearranged, moving an atom of O by 2.3 Å, much as in the joined cell. Its bare levels are that slab's, and the work is measured against it."]}, "run_times": ["structure search with the learned potential PET-MAD and D3 (218 atoms): 953 s on 16 vCPUs (AMD EPYC).", "r²SCAN+rVV10 potentials and edges of a bulk crystal in our DFT code, 2 runs (10 to 32 atoms): 7 to 12 s each on 16 vCPUs (AMD EPYC, Intel Xeon).", "HSE06 band edges of a bulk crystal in our DFT code (32 atoms): 6 s on 60 vCPUs (AMD EPYC).", "HSE06 band edges of a bulk crystal in our DFT code (10 atoms): 6 s on 16 vCPUs (AMD EPYC).", "r²SCAN+rVV10 relaxation of a slab in our DFT code, 3 runs (90 to 218 atoms): 144 to 324 s each on 16 vCPUs (Intel Xeon).", "r²SCAN+rVV10 single point of a slab in our DFT code, 3 runs (90 to 218 atoms): 34 to 171 s each on 16 vCPUs (Intel Xeon)."]}